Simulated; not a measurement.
{"formula": "Ca5CrN5", "space_group": "C2/m", "property": "Bader charges", "method": {"name": "r²SCAN, with Bader's analysis of the density", "program": "our DFT code", "known_error": "In our tests on over 100 crystals, our DFT code's and VASP's mean charges of an element differed by 0.01 e in the median, and by about 0.3 e at most, in perchlorates, where our DFT code's match a calculation with all the electrons."}, "notes": ["Sites are numbered by element in the order of the structure's list, and are given only where an element's atoms differ by 0.05 e or more.", "A Bader charge is not an oxidation state: in a salt it's usually smaller, and in an alloy it also counts how the atoms share the space.", "Our own script averages the atoms' charges, and gives any maximum of the density on a bond between two like atoms of a non-metal or metalloid to those atoms."], "caution": "The crystal's structure or ground state is in some doubt; see the notes after the results.", "structure": {"cell": {"a": 9.488, "b": 10.662, "c": 8.393, "beta": 110.95}, "sites": [["Ca", "4i", 0.0768, 0, 0.1954], ["Ca", "4i", 0.3351, 0, 0.0071], ["Ca", "4i", 0.3923, 0, 0.6109], ["Ca", "8j", 0.1724, 0.2722, 0.7578], ["Cr", "4g", 0, 0.2436, 0], ["N", "4i", 0.3399, 0, 0.315], ["N", "8j", 0.0745, 0.3372, 0.1796], ["N", "8j", 0.1365, 0.1455, 0.9791]], "relaxed_in": "r²SCAN", "starting_structure": "a guess, made by putting other elements into another crystal's structure, and relaxing or resizing it with learned potentials"}, "values": {"mean_charges_e": {"Ca": 1.42, "Cr": 1.71, "N": -1.68}, "charges_of_unlike_sites_e": {"Ca1": 1.39, "Ca2": 1.47, "Ca3": 1.41, "Ca4": 1.41, "N1": -2.03, "N2": -1.62, "N3": -1.56}, "mean_basin_volumes_Å3": {"Ca": 15.5, "Cr": 7.5, "N": 19.5}, "electrons_outside_the_atoms_per_formula_unit": 0.42}, "ground_state": {"method": "r²SCAN", "program": "our DFT code", "energy_above_hull_meV_per_atom": 24, "magnetic_order": "none"}, "notes_on_the_results": {"notes": ["The density has maxima away from the nuclei, whose 0.42 electrons per formula unit belong to no atom.", "The basins leave out 8% of the cell, where the density is under 0.001 electrons per bohr³ or belongs to no atom.", "The remaining notes are on the crystal's structure and ground state.", "Another structure of this formula, one built by analogy with a form of Ca₅VN₅, in space group Pbcm, lies 15 meV per atom below the crystal.", "In r²SCAN, a gap as narrow as this crystal's is often half the real one, or less."]}, "run_times": {"this_property": ["Our DFT code, r²SCAN single point with Bader charges (22 atoms, 96 k-points): 15 s on 16 vCPUs (AMD EPYC)."]}}